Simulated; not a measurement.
{"series": "Adsorption of AlMe2(OiPr) on monoclinic HfO₂(001)", "what_changes": "how the surface is ended", "about": "These values are gathered from the members' own records, and the series may have further members that aren't given here. A pair of members is compared in the methods that have both. The methods disagree on it if two put it in opposite orders, each by more than any stated margin, and it's otherwise too close to tell if one is within that margin. Signs are counted likewise. A percentage is null where the mean size is within the margin. Agreement between methods doesn't show that they're right.", "quantities": [{"quantity": "adsorption energy, in eV", "methods_and_checks": ["Plane-wave PAW DFT, with one adsorbate in a periodic slab's cell. A learned potential proposed the poses, r²SCAN+rVV10 relaxed the best, and the other functionals took its lowest structure, which they relaxed again on metals and left as it was elsewhere, so another form may be lower in them. Each value is for the lowest structure found in which the adsorbate stays whole, counted from the clean slab and the free adsorbate, and is negative for binding. A member that reacted in every start, or in effect in its lowest structure, is missing. Reactions weren't searched for and no barrier was calculated, so a member with no remark on a lower product may be only metastable too. Members can also differ in their cell, as each one's coverage shows, and unlike surfaces in their slab's thickness and in how fully they're ended."], "members": [{"member": "bare monoclinic HfO₂(001)", "note": "0.9 per nm²; O bonded to the surface's Hf at 2.08 Å, with 1 Hf–O bond of the slab opened; counted from a metastable form of the clean slab; counted from the monomer, though its vapour can be largely dimers; the search also met a lower product of a reaction, at -4.70 eV in r²SCAN+rVV10; its class is unchecked against measurements", "r²SCAN+rVV10": -4.21, "rev-vdW-DF2": -3.58, "RPBE-D3": -3.4, "HSE06-D3": -4.36, "ωB97M-V": -4.27}, {"member": "fluorinated monoclinic HfO₂(001), with 7.6 bridging F per nm²", "note": "0.9 per nm²; O bonded to the surface's Hf at 2.11 Å; counted from a metastable form of the clean slab; counted from the monomer, though its vapour can be largely dimers; its class is unchecked against measurements", "r²SCAN+rVV10": -2.96, "rev-vdW-DF2": -2.52, "RPBE-D3": -2.34, "HSE06-D3": -3.02, "ωB97M-V": -3.03}, {"member": "aminated monoclinic HfO₂(001), with 3.8 bridging NH₂ and 3.8 bridging OH per nm²", "note": "0.9 per nm²; O bonded to the surface's Hf at 2.28 Å; counted from a metastable form of the clean slab; counted from the monomer, though its vapour can be largely dimers; its class is unchecked against measurements", "r²SCAN+rVV10": -2.46, "rev-vdW-DF2": -2.03, "RPBE-D3": -1.99, "HSE06-D3": -2.59, "ωB97M-V": -2.57}, {"member": "hydroxylated monoclinic HfO₂(001), with 7.6 bridging OH per nm²", "note": "0.9 per nm²; O bonded to the surface's Hf at 2.22 Å; counted from the monomer, though its vapour can be largely dimers; its class is unchecked against measurements", "r²SCAN+rVV10": -2.84, "rev-vdW-DF2": -2.39, "RPBE-D3": -2.22, "HSE06-D3": -2.93, "ωB97M-V": -2.9}], "agreement": {"margin": 0.05, "all methods": {"on_each_member's_sign": {"agree": 4, "disagree": 0}, "on_each_pair's_order": {"agree": 6, "disagree": 0}}, "rev-vdW-DF2 against r²SCAN+rVV10": {"on_each_member's_sign": {"agree": 4, "disagree": 0}, "on_each_pair's_order": {"agree": 6, "disagree": 0}, "mean_difference": 0.487, "mean_absolute_difference_as_percent_of_the_mean_size": 15.6, "mean_absolute_difference_in_changes_between_members_as_percent_of_their_mean_size": 11.4}, "RPBE-D3 against r²SCAN+rVV10": {"on_each_member's_sign": {"agree": 4, "disagree": 0}, "on_each_pair's_order": {"agree": 6, "disagree": 0}, "mean_difference": 0.63, "mean_absolute_difference_as_percent_of_the_mean_size": 20.2, "mean_absolute_difference_in_changes_between_members_as_percent_of_their_mean_size": 19.0}, "HSE06-D3 against r²SCAN+rVV10": {"on_each_member's_sign": {"agree": 4, "disagree": 0}, "on_each_pair's_order": {"agree": 6, "disagree": 0}, "mean_difference": -0.108, "mean_absolute_difference_as_percent_of_the_mean_size": 3.4, "mean_absolute_difference_in_changes_between_members_as_percent_of_their_mean_size": 5.8}, "ωB97M-V against r²SCAN+rVV10": {"on_each_member's_sign": {"agree": 4, "disagree": 0}, "on_each_pair's_order": {"agree": 6, "disagree": 0}, "mean_difference": -0.075, "mean_absolute_difference_as_percent_of_the_mean_size": 2.4, "mean_absolute_difference_in_changes_between_members_as_percent_of_their_mean_size": 3.0}}}]}